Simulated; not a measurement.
{"film": "amorphous In–Ga–Zn oxide (In:Ga:Zn = 3:2:1)", "defect": "one added F", "series": "Added F atoms in amorphous In–Ga–Zn oxide (In:Ga:Zn = 3:2:1), from site to site", "method": "Plane-wave PAW DFT in our DFT code, at the one k-point (¼, ¼, ¼) and at the film's own fixed lattice. r²SCAN found the structures, with the middle of a smooth cutoff at 330 eV in the searches and then at 540 eV. HSE06, DD-PBE0 and HISS are single points at those structures, at 510 eV. DD-PBE0 has 1/ε∞ = 0.267 of exact exchange, by the film's calculated ε∞, and HISS is a double range-separated hybrid. An even number of electrons was relaxed without spin, and then tested for a lower magnetic state in r²SCAN, but not in the hybrids. \"HSE06, relaxed\" is no single point, but has each structure converged again in HSE06. At each charge DFT relaxed starting structures about the site. Where a first round of those gave a form of the wanted sort, with an even number of electrons, a learned potential proposed more. The lowest form of that sort was taken, which needn't be the lowest in the cell. Where hops were searched, it then settled, step by step, into any lower minimum that it reaches with its charge kept, either over less than 0.2 eV or, if that minimum is no hop away, by a way no higher than its lowest hop. The film wasn't annealed about it. Only the ion F⁻ was searched, between the film's atoms or in the place of an O that it pushes out. The first starts lay within about 3.5 Å of the chosen O, and were followed wherever they relaxed to. A hop moves the defect by over 1.5 Å, or changes which anions are bonded to each other. It keeps its charge all the way, and in r²SCAN has a barrier back of at least 0.15 eV. Ways on which the charge leaves for a band weren't aimed at, and don't count. A move of under 2.5 Å counts only if the ion both loses a metal and gains one. Changing places with an O was hardly searched. A hop may only cross the void that it's in, and leaving that can take several times as much, so the lowest doesn't show how mobile it is. A hop's barrier is r²SCAN's highest saddle over the start, with no zero-point energy or correction for images. Where it has several, those within 0.1 eV of that one were tested too, and some lower ones, as where its prefactor is large. Its rate adds the waiting time over any of them that lengthens the wait by a quarter or more in some method. An untested one may still be the slowest. A rate is along that one way, and counts no time in any minimum but the start. A hop's end may fall further. A single hop may be undone, so these aren't the activation energies of diffusion. Climbing-image nudged elastic bands (NEBs) ran towards the likeliest neighbouring minima. A saddle was sought at each hump, and any that converged was relaxed down both sides, until saddles, or NEBs with no hump, joined the two ends, or a few rounds had run. The lowest hops found are given, with each sort of end in turn. Rates are from harmonic transition-state theory with quantum modes and no thermal expansion, times Skodje and Truhlar's tunnelling factor for a parabolic barrier. A prefactor is one saddle's rate divided by exp(−barrier/kT), so it includes the zero-point energy, which the barrier leaves out. Every method's rate has r²SCAN's prefactor, in which any other mode within 15 cm⁻¹ of zero counts as 15. The modes are the whole cell's, at the lower cutoff. Structures and charges are r²SCAN's. A way that was still unjoined after a few rounds of NEBs was dropped, unless those put it under every joined hop, in which case more were run. In, Ga and Zn count as bonded to O, F or N within 2.65, 2.35 and 2.5 Å, and to Cl within 0.35 more. Two anions are bonded within 2.1 Å, or 2.3 with Cl. A metal's count of O leaves out an added O₂. Its bond to O is broken or made if it passes that length by 0.15 Å on both sides.", "film's_making": "The film is modelled by 8 cubic, periodic and stoichiometric cells of 174 atoms, with no surface and no hydrogen of their own. A learned potential cooled each from a melt, at 10 K/ps from 1,900 to 700 K, at no pressure. r²SCAN relaxed the cells to zero pressure, though a cube keeps a shear stress of about 1 GPa, and aged them: it put a vacancy (neutral, and +2) or a proton at each O, or a hydride beside each metal atom, relaxed, undid that and relaxed again, and kept any form that was over 0.04 eV lower with no O–O or metal–metal bond. A wider search can still find lower ones. A sputtered or ALD film isn't made so, and its structure may differ.", "known_errors": "At 14 sites of seven such defects in two compositions, r²SCAN's search was repeated with about twice the starts and paths. Two, of F and Cl in an O's place, found lower starts and hadn't ended. Of the others' 14 lowest barriers, eight stayed within 0.05 eV, and six fell, by 3 to 23%, so a lower hop is often missed. Converged again in cells four times as large, in r²SCAN at the lower cutoff, 13 barriers moved by 0.06 eV (root mean square; 4% of their mean), and one of them by about 20%. Another, which moves 26 atoms, didn't converge there. At the same structures, 94 r²SCAN barriers, none of them O₂'s, differed in VASP by 0.05 eV (root mean square; 4% of their mean), and the oxide ion's by 9%. Against the RPA at the same structures, 131 barriers of F, Cl, N₂ and the oxide ion differed by 8% in r²SCAN, 4% in HSE06, 5% in DD-PBE0 and 14% in HISS (root mean squares, over their mean of 1.3 eV). These defects' prefactors weren't tested, and nor was the harmonic approximation.", "lab_check": "We know of no measured barrier or rate that is surely this defect's, so these values are unchecked.", "cell": {"atoms": "In36 Ga24 Zn12 O102", "side_Å": 13.03, "film's_density_g/cm³": 6.15}, "site": "cell 4, site 167, an O that was chosen at random, apart from its cell's others", "charges": [{"charge": "−1", "start": {"it_is": "a fluoride ion", "its_anions": [{"atom": "F", "its_metals_(and_how_many_O_each_has)": "Zn at 2.00 Å (4 O), In at 2.26 Å (5 O), Zn at 2.40 Å (4 O)", "Bader_charge_e": -0.8}]}, "search": "21 relaxations at neighbouring places, 27 NEBs and 16 saddles, some of which may be the same", "hops": [{"hop": "F moves to another place", "its_move_Å": 2.6, "its_metals": {"kept": "Zn", "lost": "InZn", "gained": "Zn"}, "saddles_on_the_way": 1, "film's_change": {"furthest_move": "F by 2.60 Å", "move_over_0.5_Å": "1 F and 2 O", "bonds_broken": "1 In–O", "bonds_made": "2 In–O"}, "saddle": {"its_unstable_mode_moves_most": "F", "its_anions": [{"atom": "F", "its_metals_(and_how_many_O_each_has)": "Zn at 1.87 Å (4 O), Zn at 2.18 Å (4 O)", "Bader_charge_e": -0.8}], "atoms_within_3.5_Å_of_the_moving_F_xyz": "F 0.00 0.00 0.00; Zn -1.38 0.48 -1.17; Zn 1.75 0.35 1.25; O 2.36 -0.48 -0.33; Ga 1.41 -0.84 -1.87; O 0.18 0.85 2.43; Zn -1.64 0.99 1.76; O -0.38 -0.96 -2.46; O -2.73 0.37 0.28; O -1.36 2.62 -0.77; Zn -1.17 -2.48 -1.53; O 0.11 -3.35 -0.48", "imaginary_wavenumber_cm⁻¹": 92}, "end": {"it_is": "a fluoride ion", "its_anions": [{"atom": "F", "its_metals_(and_how_many_O_each_has)": "Zn at 1.96 Å (4 O), Zn at 2.10 Å (3 O)", "Bader_charge_e": -0.79}]}, "end_over_the_start_eV": {"r²SCAN": 0.59, "HSE06": 0.67, "DD-PBE0": 0.68, "HISS": 0.84, "HSE06, relaxed": 0.64}, "barrier_eV": {"r²SCAN": 0.85, "HSE06": 0.89, "DD-PBE0": 0.9, "HISS": 1.04, "HSE06, relaxed": 0.9}, "barrier's_range_across_methods": {"eV": 0.19, "percent_of_their_mean": 21}, "zero-point_change_eV": -0.05, "rates": {"100 °C": {"prefactor_THz": 53.0, "log10_of_the_rate_per_second": {"r²SCAN": 2.3, "HSE06": 1.7, "DD-PBE0": 1.5, "HISS": -0.4, "HSE06, relaxed": 1.6}, "range_in_decades": 2.6}, "250 °C": {"prefactor_THz": 44.0, "log10_of_the_rate_per_second": {"r²SCAN": 5.5, "HSE06": 5.1, "DD-PBE0": 4.9, "HISS": 3.6, "HSE06, relaxed": 5.0}, "range_in_decades": 1.9}, "400 °C": {"prefactor_THz": 41.0, "log10_of_the_rate_per_second": {"r²SCAN": 7.3, "HSE06": 6.9, "DD-PBE0": 6.8, "HISS": 5.8, "HSE06, relaxed": 6.9}, "range_in_decades": 1.5}}}, {"hop": "F moves to another place", "its_move_Å": 2.77, "its_metals": {"kept": "Zn", "lost": "InZn", "gained": "In"}, "saddles_on_the_way": 1, "film's_change": {"furthest_move": "F by 2.77 Å", "move_over_0.5_Å": "1 F, 9 O, 3 Zn and 1 In", "bonds_broken": "4 In–O, 1 Ga–O and 2 Zn–O", "bonds_made": "3 In–O, 2 Ga–O and 4 Zn–O"}, "saddle": {"its_unstable_mode_moves_most": "F", "its_anions": [{"atom": "F", "its_metals_(and_how_many_O_each_has)": "Zn at 2.01 Å (4 O), In at 2.12 Å (6 O)", "Bader_charge_e": -0.8}], "atoms_within_3.5_Å_of_the_moving_F_xyz": "F 0.00 0.00 0.00; Zn -0.65 -0.97 1.63; In 1.40 0.62 -1.47; O 0.88 0.59 2.15; Ga 0.34 2.05 1.25; O 0.01 2.43 -0.53; O 0.13 -1.06 -2.30; O -1.77 -1.80 0.24; Ga -1.00 -2.16 -1.40; O 2.64 -1.39 -0.63; In -1.88 2.07 -1.28; O 2.62 2.13 -0.57", "imaginary_wavenumber_cm⁻¹": 82}, "end": {"it_is": "a fluoride ion", "its_anions": [{"atom": "F", "its_metals_(and_how_many_O_each_has)": "Zn at 1.92 Å (4 O), In at 2.08 Å (5 O)", "Bader_charge_e": -0.79}]}, "end_over_the_start_eV": {"r²SCAN": 0.25, "HSE06": 0.3, "DD-PBE0": 0.31, "HISS": 0.44, "HSE06, relaxed": 0.3}, "barrier_eV": {"r²SCAN": 1.12, "HSE06": 1.32, "DD-PBE0": 1.37, "HISS": 1.74, "HSE06, relaxed": 1.34}, "barrier's_range_across_methods": {"eV": 0.62, "percent_of_their_mean": 45}, "zero-point_change_eV": -0.12, "rates": {"100 °C": {"prefactor_THz": 29.0, "log10_of_the_rate_per_second": {"r²SCAN": -1.7, "HSE06": -4.4, "DD-PBE0": -5.0, "HISS": -10.0, "HSE06, relaxed": -4.7}, "range_in_decades": 8.3}, "250 °C": {"prefactor_THz": 16.0, "log10_of_the_rate_per_second": {"r²SCAN": 2.4, "HSE06": 0.5, "DD-PBE0": 0.0, "HISS": -3.5, "HSE06, relaxed": 0.2}, "range_in_decades": 5.9}, "400 °C": {"prefactor_THz": 12.0, "log10_of_the_rate_per_second": {"r²SCAN": 4.7, "HSE06": 3.2, "DD-PBE0": 2.9, "HISS": 0.1, "HSE06, relaxed": 3.0}, "range_in_decades": 4.6}}, "notes": ["Much of the cell rearranges on the way, so its barrier and prefactor may depend strongly on the cell's size."]}], "barriers_of_the_other_hops_that_were_found,_in_r²SCAN_at_the_lower_cutoff_eV": [1.55, 1.71, 2.55]}], "note_on_the_runs": "A run of rough relaxations has up to four, with the time of all and the steps of the longest.", "run_times": ["rough r²SCAN relaxations of a search, in our DFT code, 6 runs (175 atoms): 128 to 1,159 s each on 4 vCPUs (AMD EPYC, Intel Xeon).", "rough r²SCAN bands, with their saddles and descents, in our DFT code, 27 runs (175 atoms): 345 to 4,805 s each on 4 vCPUs (AMD EPYC, AMD EPYC 9755, Intel Xeon).", "r²SCAN saddle search and single point, in our DFT code, 2 runs (175 atoms): 299 to 859 s each on 8 vCPUs (Intel Xeon).", "single points in HSE06, DD-PBE0, HISS, with the search for lower states, in our DFT code, 2 runs (175 atoms): 817 to 1,232 s each on 16 vCPUs (AMD EPYC 9755, Intel Xeon).", "HSE06 saddle search and single point, in our DFT code (175 atoms): 1,250 s on 16 vCPUs (Intel Xeon 6975P-C).", "r²SCAN relaxation and single point, in our DFT code, 2 runs (175 atoms): 239 to 490 s each on 8 vCPUs (AMD EPYC, AMD EPYC 9755).", "HSE06 relaxation and single point, in our DFT code (175 atoms): 806 s on 16 vCPUs (AMD EPYC 9755).", "the whole cell's rough r²SCAN force constants, by finite differences, in our DFT code, 3 runs (175 atoms): 13,268 to 24,900 s each on 4 vCPUs (AMD EPYC, Intel Xeon).", "single points in HSE06, DD-PBE0, HISS, with the search for lower states, in our DFT code, 2 runs (175 atoms): 40 to 43 s each on one H100.", "HSE06 saddle search and single point, in our DFT code (175 atoms): 33 s on one H100.", "HSE06 relaxation and single point, in our DFT code (175 atoms): 22 s on one H100."]}